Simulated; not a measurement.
{"material": "amorphous Si₄₅Y₂₉Al₂₁Ti₅ oxynitride with 30% N", "family": "silicate, aluminate and oxynitride glasses", "design": {"Al": 21, "Mg": 0, "Sr": 0, "La": 0, "Y": 29, "Sc": 0, "Ta": 0, "Ti": 5, "nitrogen": 30}, "nominal_atomic_percent": {"Si": 17.84, "Y": 11.5, "Al": 8.33, "Ti": 1.98, "O": 42.24, "N": 18.1}, "method": "One small cell of this glass, which a learned potential quenched from the melt. r²SCAN in the DFT code relaxed the atoms without spin, in a cell whose volume the potential had set, and HSE06 was run on the result. A gap lies between a cell's highest filled and lowest empty levels at Γ, so tail and defect states count. The formation energy is from the elements' crystals and O₂ and N₂ molecules, with no correction. The quench is many orders of magnitude faster than any real melt's, and the glass has no hydrogen or pores, so a deposited film may be denser or lighter. This composition may crystallise, unmix or lose nitrogen when it is really melted.", "check_against_measurements": "None of these values has been checked against measurements.", "atoms_in_the_cell": {"Al": 7, "N": 14, "O": 33, "Si": 14, "Ti": 1, "Y": 9}, "shows_crystalline_order": false, "formation_energy_ev_per_atom": -2.632, "r2scan_gap_ev": 3.103, "hse06_gap_ev": 4.22, "relaxation": {"converged": true, "steps": 8, "energy_change_ev": -0.131, "largest_force_left_ev_per_angstrom": 0.037}, "structure_from_the_learned_potential": {"cubic_cell_side_angstrom": 9.97, "positions_angstrom": {"Al": [[2.852, 5.735, 8.478], [0.427, 0.615, 2.972], [4.418, 7.61, 0.527], [2.488, 4.847, 5.387], [2.443, 5.467, 1.744], [7.255, 5.915, 5.171], [8.897, 2.73, 4.33]], "N": [[6.119, 7.289, 5.753], [3.922, 7.343, 8.699], [0.035, 2.424, 2.869], [7.375, 9.735, 1.246], [1.931, 3.148, 5.785], [0.709, 5.204, 2.592], [4.74, 9.484, 0.613], [2.831, 0.169, 8.562], [2.72, 8.394, 6.282], [9.94, 8.647, 6.455], [6.594, 0.146, 5.026], [7.074, 2.706, 3.863], [9.064, 9.729, 9.071], [4.727, 2.089, 9.485]], "O": [[7.243, 2.418, 7.803], [3.565, 6.866, 1.942], [5.723, 8.288, 2.872], [9.287, 9.373, 3.656], [1.186, 6.283, 5.126], [0.234, 9.94, 1.357], [7.652, 4.759, 9.047], [2.148, 3.854, 8.291], [8.199, 4.478, 2.107], [3.309, 3.882, 1.388], [8.408, 7.12, 8.182], [1.928, 5.817, 0.083], [5.233, 0.982, 2.84], [5.058, 9.433, 7.293], [7.503, 9.284, 7.125], [8.624, 6.665, 4.182], [4.611, 2.18, 5.068], [3.299, 4.926, 3.852], [0.629, 1.795, 7.663], [3.632, 5.261, 6.676], [0.047, 3.535, 0.381], [5.797, 3.709, 1.528], [4.587, 4.658, 9.101], [6.048, 6.868, 0.468], [6.327, 5.38, 3.624], [9.327, 1.393, 5.408], [1.273, 6.475, 7.685], [1.91, 0.658, 3.921], [7.079, 4.792, 6.552], [2.651, 1.308, 1.109], [9.236, 4.389, 4.808], [9.105, 7.55, 0.89], [9.544, 4.101, 7.482]], "Si": [[9.939, 5.658, 4.076], [3.544, 8.747, 7.785], [9.783, 3.825, 1.954], [6.142, 8.915, 6.154], [1.286, 7.494, 6.417], [7.892, 3.886, 7.705], [8.879, 8.611, 7.824], [4.599, 3.572, 0.401], [1.019, 3.3, 7.221], [5.823, 9.659, 1.944], [8.896, 9.178, 0.705], [5.908, 1.519, 4.292], [3.708, 0.743, 9.953], [6.772, 3.967, 2.785]], "Ti": [[8.573, 9.74, 5.214]], "Y": [[4.155, 3.143, 7.284], [9.796, 5.714, 9.374], [2.997, 2.453, 3.267], [6.155, 6.28, 8.311], [0.85, 1.421, 9.763], [4.418, 6.868, 4.072], [7.415, 7.021, 2.113], [1.606, 0.571, 6.099], [6.679, 0.673, 8.992]]}}, "structure_relaxed_by_dft": {"cubic_cell_side_angstrom": 9.97, "positions_angstrom": {"Al": [[2.863, 5.741, 8.507], [0.411, 0.604, 2.958], [4.419, 7.615, 0.512], [2.504, 4.824, 5.403], [2.443, 5.461, 1.764], [7.232, 5.934, 5.188], [8.902, 2.724, 4.312]], "N": [[6.098, 7.29, 5.761], [3.923, 7.352, 8.696], [0.037, 2.42, 2.853], [7.368, 9.697, 1.236], [1.94, 3.128, 5.807], [0.707, 5.209, 2.615], [4.742, 9.489, 0.589], [2.877, 0.203, 8.502], [2.738, 8.38, 6.265], [9.965, 8.662, 6.438], [6.614, 0.134, 4.994], [7.077, 2.708, 3.856], [9.041, 9.724, 9.062], [4.721, 2.108, 9.512]], "O": [[7.28, 2.411, 7.798], [3.59, 6.848, 1.935], [5.705, 8.32, 2.874], [9.234, 9.385, 3.643], [1.187, 6.266, 5.152], [0.239, 9.938, 1.339], [7.655, 4.755, 9.05], [2.103, 3.824, 8.334], [8.202, 4.498, 2.129], [3.289, 3.859, 1.41], [8.418, 7.123, 8.16], [1.935, 5.825, 0.104], [5.231, 1.001, 2.823], [5.094, 9.428, 7.29], [7.53, 9.273, 7.082], [8.628, 6.651, 4.214], [4.6, 2.138, 5.056], [3.276, 4.952, 3.855], [0.619, 1.761, 7.666], [3.612, 5.235, 6.716], [0.046, 3.585, 0.392], [5.794, 3.751, 1.535], [4.549, 4.671, 9.126], [6.063, 6.89, 0.451], [6.323, 5.399, 3.632], [9.305, 1.391, 5.403], [1.278, 6.503, 7.709], [1.887, 0.624, 3.918], [7.09, 4.794, 6.556], [2.633, 1.291, 1.092], [9.257, 4.358, 4.818], [9.111, 7.548, 0.869], [9.549, 4.093, 7.474]], "Si": [[9.936, 5.645, 4.1], [3.569, 8.742, 7.767], [9.782, 3.84, 1.966], [6.161, 8.917, 6.134], [1.296, 7.493, 6.42], [7.899, 3.892, 7.708], [8.891, 8.614, 7.804], [4.584, 3.584, 0.419], [1.009, 3.268, 7.238], [5.811, 9.669, 1.925], [8.904, 9.175, 0.692], [5.917, 1.512, 4.281], [3.711, 0.751, 9.942], [6.773, 3.99, 2.789]], "Ti": [[8.583, 9.746, 5.218]], "Y": [[4.094, 3.109, 7.333], [9.804, 5.758, 9.377], [2.994, 2.387, 3.257], [6.153, 6.274, 8.313], [0.828, 1.476, 9.779], [4.409, 6.873, 4.029], [7.417, 7.081, 2.11], [1.635, 0.566, 6.117], [6.701, 0.651, 8.972]]}}, "run_times": ["a learned potential's quench at 7 K/ps in LAMMPS, 4 melts to a run, 4 runs (401 atoms): 4,812 to 4,849 s each on 4 vCPUs (AMD EPYC).", "a learned potential's quench of 6 small cells in LAMMPS (78 atoms): 243 s on 4 vCPUs (Intel Xeon).", "r²SCAN relaxation, 6 runs (78 to 81 atoms): 16 to 114 s each on 16 vCPUs (AMD EPYC, Intel Xeon).", "r²SCAN single point, 6 runs (78 to 81 atoms): 5 to 28 s each on 16 vCPUs (AMD EPYC, Intel Xeon).", "HSE06 single point, 6 runs (78 to 81 atoms): 13 to 29 s each on 16 vCPUs (AMD EPYC, Intel Xeon)."]}